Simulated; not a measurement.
{"series": "added HBr (2/3 for each (1×1) cell), on bare (10-10) faces of the class: nitride", "what_changes": "the material, and with it the slab's cell and thickness", "about": "These values are gathered from the members' own records, and the series may have further members that aren't given here. A pair of members is compared in the methods that have both. The methods disagree on it if two put it in opposite orders, each by more than any stated margin, and it's otherwise too close to tell if one is within that margin. Signs are counted likewise. A percentage is null where the mean size is within the margin. Agreement between methods doesn't show that they're right.", "quantities": [{"quantity": "the mean energy of HBr(g) → HBr(surface, split or whole), in eV", "methods_and_checks": ["r²SCAN+rVV10, on the lowest structures that a search on learned potentials and DFT's relaxations found. A mean or a change counts from the starting surface. RPBE, rev-vdW-DF2 and HSE06 are single points on the r²SCAN+rVV10 structures and lattice, and of those only rev-vdW-DF2 has dispersion. The cell keeps the untreated lattice, so a modified layer can be strained. Energies have no zero-point, thermal or spin–orbit terms, and none is a barrier. These values haven't been checked against measurements."], "members": [{"member": "bare AlN(10-10), at 4.3 per nm²", "note": "The added atoms lie on the surface, and break none of its back bonds. Still whole: 0 of the 4 HBr.", "r²SCAN+rVV10": -3.59, "RPBE": -2.87, "rev-vdW-DF2": -3.33, "HSE06": -3.31}, {"member": "bare GaN(10-10), at 4.1 per nm²", "note": "The added atoms lie on the surface, and break none of its back bonds. Still whole: 0 of the 4 HBr.", "r²SCAN+rVV10": -3.38, "RPBE": -2.63, "rev-vdW-DF2": -3.1, "HSE06": -3.12}], "agreement": {"margin": 0.03, "all methods": {"on_each_member's_sign": {"agree": 2, "disagree": 0}, "on_each_pair's_order": {"agree": 1, "disagree": 0}}, "RPBE against r²SCAN+rVV10": {"on_each_member's_sign": {"agree": 2, "disagree": 0}, "on_each_pair's_order": {"agree": 1, "disagree": 0}, "mean_difference": 0.735, "mean_absolute_difference_as_percent_of_the_mean_size": 21.1, "mean_absolute_difference_in_changes_between_members_as_percent_of_their_mean_size": 14.3}, "rev-vdW-DF2 against r²SCAN+rVV10": {"on_each_member's_sign": {"agree": 2, "disagree": 0}, "on_each_pair's_order": {"agree": 1, "disagree": 0}, "mean_difference": 0.27, "mean_absolute_difference_as_percent_of_the_mean_size": 7.7, "mean_absolute_difference_in_changes_between_members_as_percent_of_their_mean_size": 9.5}, "HSE06 against r²SCAN+rVV10": {"on_each_member's_sign": {"agree": 2, "disagree": 0}, "on_each_pair's_order": {"agree": 1, "disagree": 0}, "mean_difference": 0.27, "mean_absolute_difference_as_percent_of_the_mean_size": 7.7, "mean_absolute_difference_in_changes_between_members_as_percent_of_their_mean_size": 9.5}}}, {"quantity": "the rise of the vacuum level over the slab's inside, in eV", "methods_and_checks": ["r²SCAN+rVV10, on the lowest structures that a search on learned potentials and DFT's relaxations found. A mean or a change counts from the starting surface. RPBE, rev-vdW-DF2 and HSE06 are single points on the r²SCAN+rVV10 structures and lattice, and of those only rev-vdW-DF2 has dispersion. The cell keeps the untreated lattice, so a modified layer can be strained. Energies have no zero-point, thermal or spin–orbit terms, and none is a barrier. These values haven't been checked against measurements."], "members": [{"member": "bare AlN(10-10), at 4.3 per nm²", "r²SCAN+rVV10": 1.56, "RPBE": 1.53, "rev-vdW-DF2": 1.4, "HSE06": 1.67}, {"member": "bare GaN(10-10), at 4.1 per nm²", "r²SCAN+rVV10": 1.16, "RPBE": 1.19, "rev-vdW-DF2": 1.02, "HSE06": 1.31}], "agreement": {"margin": 0.03, "all methods": {"on_each_member's_sign": {"agree": 2, "disagree": 0}, "on_each_pair's_order": {"agree": 1, "disagree": 0}}, "RPBE against r²SCAN+rVV10": {"on_each_member's_sign": {"agree": 2, "disagree": 0}, "on_each_pair's_order": {"agree": 1, "disagree": 0}, "mean_difference": 0.0, "mean_absolute_difference_as_percent_of_the_mean_size": 2.2, "mean_absolute_difference_in_changes_between_members_as_percent_of_their_mean_size": 15.0}, "rev-vdW-DF2 against r²SCAN+rVV10": {"on_each_member's_sign": {"agree": 2, "disagree": 0}, "on_each_pair's_order": {"agree": 1, "disagree": 0}, "mean_difference": -0.15, "mean_absolute_difference_as_percent_of_the_mean_size": 11.0, "mean_absolute_difference_in_changes_between_members_as_percent_of_their_mean_size": 5.0}, "HSE06 against r²SCAN+rVV10": {"on_each_member's_sign": {"agree": 2, "disagree": 0}, "on_each_pair's_order": {"agree": 1, "disagree": 0}, "mean_difference": 0.13, "mean_absolute_difference_as_percent_of_the_mean_size": 9.6, "mean_absolute_difference_in_changes_between_members_as_percent_of_their_mean_size": 10.0}}}]}